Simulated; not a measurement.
{"series": "The midpoint of the slip by 1/2[1 -1 1] on (1 1 0) in bcc W(1−x)Ta(x)", "what_changes": "the composition", "about": "These values are gathered from the members' own records, and the series may have further members that aren't given here. A pair of members is compared in the methods that have both. The methods disagree on it if two put it in opposite orders, each by more than any stated margin, and it's otherwise too close to tell if one is within that margin. Signs are counted likewise. A percentage is null where the mean size is within the margin. Agreement between methods doesn't show that they're right.", "quantities": [{"quantity": "the fault's energy, in mJ/m²", "methods_and_checks": ["r²SCAN relaxed a member in our DFT code, with plane waves and PAW, and any other functional is a single point on that structure, scaled to its own volume but for HSE06 and TASK. The energy of slip hasn't been checked against measurements."], "members": [{"member": "x = 0", "r2SCAN": 1951.0, "PBEsol": 1829.0, "RPBE": 1709.0}, {"member": "x = 0.25", "note": "Its 3 quasirandom cells span 3.8 mJ/m².", "r2SCAN": 1848.0, "PBEsol": 1805.0, "RPBE": 1651.0}, {"member": "x = 0.5", "note": "Its 3 quasirandom cells span 16.0 mJ/m².", "r2SCAN": 1344.0, "PBEsol": 1360.0, "RPBE": 1214.0}, {"member": "x = 0.75", "note": "Its 3 quasirandom cells span 6.5 mJ/m².", "r2SCAN": 1021.0, "PBEsol": 1025.0, "RPBE": 921.0, "r2SCAN in VASP": 1026.0}], "agreement": {"margin": 3.0, "all methods": {"on_each_member's_sign": {"agree": 4, "disagree": 0}, "on_each_pair's_order": {"agree": 6, "disagree": 0}}, "PBEsol against r2SCAN": {"on_each_member's_sign": {"agree": 4, "disagree": 0}, "on_each_pair's_order": {"agree": 6, "disagree": 0}, "mean_difference": -36.2, "mean_absolute_difference_as_percent_of_the_mean_size": 3.0, "mean_absolute_difference_in_changes_between_members_as_percent_of_their_mean_size": 14.0}, "RPBE against r2SCAN": {"on_each_member's_sign": {"agree": 4, "disagree": 0}, "on_each_pair's_order": {"agree": 6, "disagree": 0}, "mean_difference": -167.0, "mean_absolute_difference_as_percent_of_the_mean_size": 10.9, "mean_absolute_difference_in_changes_between_members_as_percent_of_their_mean_size": 15.0}}}]}